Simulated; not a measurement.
{"formula": "Gd6NiCl10", "space_group": "P-1", "property": "altermagnetism and spin splitting", "method": {"name": "r²SCAN+rVV10", "program": "dft", "known_error": "Its classing of a given order agreed with a second analysis for all 137 antiferromagnets in our tests, so it is as sure as the calculated order and structure."}, "notes": ["These values belong to the calculated collinear order, which may well not be the real one, and another order would have others.", "The remaining notes are on the crystal's structure and ground state.", "r²SCAN+rVV10 can choose the wrong magnetic order, or give one to a crystal that really has none."], "caution": "The crystal's structure or ground state is in some doubt; see the notes after the results.", "structure": {"cell": {"a": 7.04, "b": 8.78, "c": 8.751, "alpha": 110.89, "beta": 97.14, "gamma": 107.52}, "sites": [["Gd", "2i", 0.0158, 0.6828, 0.8878], ["Gd", "2i", 0.1325, 0.0458, 0.7484], ["Gd", "2i", 0.3782, 0.1525, 0.1992], ["Ni", "1a", 0, 0, 0], ["Cl", "2i", 0.0949, 0.3699, 0.834], ["Cl", "2i", 0.1922, 0.7276, 0.6318], ["Cl", "2i", 0.2603, 0.0751, 0.4598], ["Cl", "2i", 0.3844, 0.4802, 0.2842], ["Cl", "2i", 0.4445, 0.8248, 0.0764]], "relaxed_in": "r²SCAN+rVV10", "starting_structure": "a guess, made by putting other elements into another crystal's structure, and relaxing or resizing it with learned potentials"}, "values": {"is_altermagnet": false, "largest_spin_moment_within_a_sphere_μB": 7.03}, "ground_state": {"method": "r²SCAN+rVV10", "program": "dft", "energy_above_hull_meV_per_atom": 5, "magnetic_order": "antiferromagnetic"}, "notes_on_the_results": {"notes": ["In the calculated order, spins are parallel out to 3.66 Å, and opposed in half of the Gd1–Gd2 pairs at 3.71 Å and in all of the Gd2–Gd3 pairs at 3.76 Å. An element's sites are numbered as they come in the structure. The real crystal's pattern can be another.", "It isn't an altermagnet, since an inversion takes one spin's atoms to the other's, which makes the two spins' bands the same at every k-point. None of the orders that were searched is one.", "The remaining notes are on the crystal's structure and ground state.", "At its size, the gap in r²SCAN+rVV10 is typically 20 to 40% too narrow, by our tests, and can be under half the real one."]}}